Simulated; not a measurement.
{"formula": "AuSiAs", "space_group": "C2", "property": "lattice thermal conductivity", "of": {"temperature_K": 300}, "method": {"name": "the phonons' Boltzmann equation with three-phonon, four-phonon and isotope scattering, and wave-like tunnelling between branches, on forces from r²SCAN", "program": "The DFT code, phono3py 4.13 and FourPhonon 1.3, with our own scripts for the force constants", "known_error": "In our test of r²SCAN near 300 K on 44 crystals that are bonded in three dimensions, it lay typically 13% above single crystals' measured values and 50% above polycrystals', and one in ten was off by a factor of 2."}, "notes": ["The conductivity is a mean over directions, for the perfect lattice as it is at 0 K, whether or not that survives to this temperature.", "The force constants were fitted to the forces in 244 randomly displaced supercells, with Born charges found by perturbation theory with r²SCAN.", "The strongest bonds set the cubic forces' share, which says little of a loosely held atom.", "The carriers' medians are weighted by the heat that each mode carries, and that of the free path needn't be the product of the other two. These medians follow whichever modes still carry the heat, so more scattering can raise them.", "The carriers' speed along a direction is only its part that way, and the figures that name no direction are of the mean.", "Branches are counted from the lowest at each wavevector.", "The phonons' mesh has 2,178 wavevectors, and a listed mode's share of the heat is that of all its equivalent wavevectors together. The modes nearest Γ also stand for the longer waves that the mesh misses, so their shares, and those of the lowest frequencies, depend on the mesh.", "The grains' walls are taken to scatter every phonon. The values by axis within one grain include tunnelling.", "The crystal is taken as perfectly ordered, and any mixing of its elements on one kind of site, as in a solid solution, would usually lower the conductivity, and greatly if their masses differ widely.", "Wavevectors q are in the reciprocal axes of the conventional cell.", "The values leave out spin–orbit coupling."], "caution": "The crystal's structure or ground state is in some doubt; see the notes after the results.", "values": {"conductivity_W_per_m_K": 25, "conductivity_by_axis_W_per_m_K": {"a": 20, "b": 29, "c": 31}, "principal_conductivities_W_per_m_K": [15, 29, 31], "isotopically_pure_conductivity_W_per_m_K": 25, "conductivity_in_100_nm_grains_W_per_m_K": 9.1, "conductivity_by_axis_within_one_100_nm_grain_W_per_m_K": {"a": 7.1, "b": 11, "c": 12}, "frequency_below_which_heat_is_carried_in_100_nm_grains_cm-1": {"50%": 62, "90%": 104}, "percent_of_heat_by_the_lowest_three_branches_in_100_nm_grains": 73, "lattice_thermal_diffusivity_mm2_per_s": 14, "isochoric_heat_capacity_MJ_per_m3_K": 1.8, "heat_carriers": {"median_free_path_nm": 180, "median_speed_km_per_s": 2.1, "median_lifetime_ps": 82, "percent_of_heat_capacity_that_carries_half_the_heat": 1.6}, "heat_carriers_along_the_best_direction": {"median_speed_km_per_s": 1.7, "median_lifetime_ps": 73, "percent_of_heat_capacity_that_carries_half_the_heat": 1.2}, "heat_carriers_along_the_worst_direction": {"median_speed_km_per_s": 1.4, "median_lifetime_ps": 150, "percent_of_heat_capacity_that_carries_half_the_heat": 0.4}, "frequency_below_which_heat_is_carried_cm-1": {"50%": 45, "90%": 85}, "percent_of_heat_by_frequency_cm-1": {"0 to 10": 2, "10 to 20": 10, "20 to 30": 17, "30 to 40": 15, "40 to 50": 12, "50 to 60": 14, "60 to 70": 9, "70 to 80": 9, "80 to 90": 5, "90 to 100": 2, "over 100": 5}, "percent_of_heat_by_branch": {"1": 35, "2": 28, "3": 24, "4": 6, "5": 3, "6": 1, "7 to 18": 3}, "modes_that_carry_the_most_heat": [{"branch": 3, "at": "q = (1/9, 1/11, 0)", "equivalent_wavevectors": 4, "frequency_cm-1": 30, "speed_km_per_s": 4.5, "lifetime_ps": 280, "percent_of_heat": 2.2}, {"branch": 3, "at": "q = (0, 1/11, 0)", "equivalent_wavevectors": 2, "frequency_cm-1": 26, "speed_km_per_s": 5.2, "lifetime_ps": 330, "percent_of_heat": 1.9}, {"branch": 2, "at": "q = (1/9, 1/11, −1/11)", "equivalent_wavevectors": 4, "frequency_cm-1": 23, "speed_km_per_s": 3.1, "lifetime_ps": 430, "percent_of_heat": 1.6}, {"branch": 2, "at": "q = (0, 1/11, 1/11)", "equivalent_wavevectors": 4, "frequency_cm-1": 22, "speed_km_per_s": 3.1, "lifetime_ps": 400, "percent_of_heat": 1.5}, {"branch": 3, "at": "q = (0, 0, 1/11)", "equivalent_wavevectors": 2, "frequency_cm-1": 26, "speed_km_per_s": 5.3, "lifetime_ps": 180, "percent_of_heat": 1.1}, {"branch": 1, "at": "q = (0, 0, 1/11)", "equivalent_wavevectors": 2, "frequency_cm-1": 12, "speed_km_per_s": 2.5, "lifetime_ps": 770, "percent_of_heat": 1.1}, {"branch": 1, "at": "q = (0, 1/11, 0)", "equivalent_wavevectors": 2, "frequency_cm-1": 8, "speed_km_per_s": 1.8, "lifetime_ps": 1700, "percent_of_heat": 1.1}, {"branch": 1, "at": "q = (1/9, 0, 0)", "equivalent_wavevectors": 2, "frequency_cm-1": 9, "speed_km_per_s": 2.0, "lifetime_ps": 1100, "percent_of_heat": 1.1}], "heat_capacity_weighted_anharmonic_linewidth_percent_of_frequency": 0.35, "cubic_forces_at_classical_thermal_displacements_percent_of_harmonic": 15, "four_phonon_percent_of_heat_carrying_phonons_scattering": 9, "tunnelling_percent_of_conductivity": 0}, "structure": {"cell": {"a": 7.409, "b": 6.152, "c": 6.238, "beta": 119.1}, "sites": [["Au", "4c", 0.2497, 0, 0.2624], ["Si", "4c", 0.1812, 0.8664, 0.5776], ["As", "4c", 0.1881, 0.618, 0.0882]], "relaxed_in": "r²SCAN", "starting_structure": "a guess, made by putting other elements into another crystal's structure, and relaxing or resizing it with learned potentials"}, "ground_state": {"method": "r²SCAN", "program": "dft", "energy_above_hull_meV_per_atom": 46, "magnetic_order": "none"}, "notes_on_the_results": {"notes": ["The direction of the lowest principal value lies 5° from the normal to b and c.", "The conductivity would be 11% higher without four-phonon scattering, and 1% lower in the relaxation-time approximation.", "Our own correction for the longest sound waves, which phono3py's mesh samples poorly, gives 9% of the conductivity.", "By the fitted force constants, the lowest optical mode at Γ is 74 cm⁻¹, with 97% of its kinetic energy on Au; and the lowest mode of the waves that double the cell, at the zone-boundary point q = (1, 0, 0), is 38 cm⁻¹, moving the atoms mostly along b, with 74% of its kinetic energy on Au and 19% on As. Under 40 cm⁻¹ the fit can be off by tens of cm⁻¹, and can hide a weak instability. A mode can be low because its atoms are heavy, so these shares needn't show which atom is held most loosely.", "A separate calculation of its harmonic spectrum, by frozen waves, found no imaginary mode at its own wavevectors.", "The remaining notes are on the crystal's structure and ground state.", "The crystal lies 46 meV per atom above another structure of this formula, one from our own calculations in space group Cc.", "At its size, the gap in r²SCAN is typically 20 to 40% too narrow, by our tests, and can be under half the real one."]}, "run_times": {"this_property": ["Drawing of randomly displaced supercells: 2 s on 4 vCPUs (AMD EPYC).", "r²SCAN single point, 234 runs: from 14 s (18 atoms, 18 k-points) to 38 s (30 atoms, 12 k-points) on 4 vCPUs (AMD EPYC), summing to 94 min.", "r²SCAN single point, 14 runs: from 11 s (18 atoms, 48 k-points) to 20 s (30 atoms, 24 k-points) on 16 vCPUs (AMD EPYC), summing to 3.4 min.", "r²SCAN DFPT permittivity and Born charges with their ground state (6 atoms, 175 k-points, further k-points of its own for the field's response): 53 s on 16 vCPUs (AMD EPYC).", "phono3py and FourPhonon, phonon Boltzmann transport with three-phonon scattering and randomly sampled four-phonon processes, after a fit of force constants to given forces (6 atoms, 2,178 three-phonon q-points): 7.0 min on 16 vCPUs (Intel Xeon).", "Together these used 9.3 vCPU-hours."]}}